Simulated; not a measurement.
{"formula": "Mg4GaSi3", "space_group": "Pmm2", "property": "plasma frequency and Fermi velocity", "method": {"name": "r²SCAN", "program": "The DFT code and BoltzTraP2 26.3.1", "known_error": "In our tests on 28 metals, its plasma frequencies missed the measured ones by 13% in the median and were mostly too high, most of all in the magnets Fe and FeSn, at 1.7 and 2.6 times the measured."}, "notes": ["BoltzTraP2 interpolated the bands from 1560 irreducible k-points. The sums over the Fermi surface are at 300 K, without spin–orbit coupling. The plasma frequency is Drude's, unscreened. All electrons are taken to have one mean free path λ, which isn't calculated. Correlations that make electrons heavier are left out."], "structure": {"cell": {"a": 3.797, "b": 4.123, "c": 9.656}, "sites": [["Mg", "1a", 0, 0, 0], ["Mg", "1b", 0, 0.5, 0.5015], ["Mg", "1c", 0.5, 0, 0.2834], ["Mg", "1d", 0.5, 0.5, 0.7795], ["Ga", "1a", 0, 0, 0.7202], ["Si", "1b", 0, 0.5, 0.219], ["Si", "1c", 0.5, 0, 0.5607], ["Si", "1d", 0.5, 0.5, 0.0639]], "relaxed_in": "r²SCAN", "starting_structure": "a guess, made by putting other elements into another crystal's structure, and relaxing or resizing it with learned potentials"}, "values": {"plasma_frequency_eV": 4.72, "rms_fermi_velocity_1e5_m_per_s": 7.05, "resistivity_times_mean_free_path_1e-16_ohm_m2": 16.8, "lowest_plasma_frequency_eV": 3.88, "highest_plasma_frequency_eV": 5.71, "resistivity_times_mean_free_path_along_best_axis_1e-16_ohm_m2": 12.9, "resistivity_times_mean_free_path_along_worst_axis_1e-16_ohm_m2": 23.1}, "ground_state": {"method": "r²SCAN", "program": "dft", "energy_above_hull_meV_per_atom": 109, "magnetic_order": "none"}, "notes_on_the_results": {"notes": ["The plasma frequency is 5.71 eV along b, 4.39 along a and 3.88 along c, with a root mean square of 4.72. On their own k-mesh, these sums have 0.32 states per eV and atom at the Fermi level.", "The resistivity times λ is 12.9 × 10⁻¹⁶ Ω m² along b, 17.4 along a and 23.1 along c, with a harmonic mean of 16.8."]}, "run_times": {"this_property": ["r²SCAN single point with band energies (8 atoms, 288 k-points, bands at 100 k-points): 25 s on 4 vCPUs (Intel Xeon).", "r²SCAN single point with band energies, 6 runs (8 atoms, 288 k-points): from 6 s (bands at 234 k-points) to 27 s (bands at 608 k-points) on 16 vCPUs, summing to 88 s.", "BoltzTraP2, band interpolation and Boltzmann transport, 4 runs (8 atoms, 7 bands): from 11 s (234 irreducible k-points) to 17 s (1,560 irreducible k-points) on 4 vCPUs (Intel Xeon), summing to 55 s.", "Together these used 29 vCPU-minutes."]}}